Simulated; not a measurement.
{"series": "Local modes of Sr_Hf–H_i in Hf₀.₅Zr₀.₅O₂ in hafnia's polar orthorhombic form, with Hf and Zr in alternate (001) planes, by charge", "what_changes": "the charge", "about": "These values are gathered from the members' own records, and the series may have further members that aren't given here. A pair of members is compared in the methods that have both. The methods disagree on it if two put it in opposite orders, each by more than any stated margin, and it's otherwise too close to tell if one is within that margin. Signs are counted likewise. A percentage is null where the mean size is within the margin. Agreement between methods doesn't show that they're right.", "quantities": [{"quantity": "the harmonic wavenumber of the highest local vibrational mode of the defect's light atoms and their neighbours, in cm⁻¹", "methods_and_checks": ["Plane-wave PAW DFT in VASP, by finite displacements, in cells of 64 to 224 sites. Each method relaxes the defect itself, on one fixed lattice. A mode counts as local only outside the host's phonon bands, so a defect with none may still vibrate faster than one whose mode lies in a gap between them. Another method's value is for the mode that is highest in r²SCAN, though it may not be that method's own highest. It's r²SCAN's value times their ratio, which may be from a smaller cell or fewer k-points. A small v is a vacancy. For modes of H, r²SCAN passed a check against 43 measured lines, mostly stretches, in Si, Ge, III–V and II–VI compounds and oxides. Taking the anharmonic fundamental where one is given, it was 3.3% off on average and 12% at worst, and its changes between defects in one host were 15% off, with the right sign in all 61 that were over 3%. Ten of those stretches have only a harmonic value, which was 5% too high on average. With the same anharmonic shifts, HSE06 was about 4% off (mostly too high), PBEsol 6% (mostly too low) and RPBE 3%."], "members": [{"member": "-3", "note": "In r²SCAN it lies 88% above the host's phonon bands. The light atom with the largest share is H (98%), which is nearest to Zr at 2.01 Å and Hf at 2.05 Å.", "r²SCAN": 1472.0, "HSE06": 1463.0, "PBEsol": 1411.0, "RPBE": 1457.0}, {"member": "-1", "note": "In r²SCAN it lies 361% above the host's phonon bands. The light atom with the largest share is H (94%), which is nearest to O at 0.97 Å and Zr at 2.41 Å.", "r²SCAN": 3613.0, "HSE06": 3685.0, "PBEsol": 3399.0, "RPBE": 3526.0}], "agreement": {"margin": 10.0, "all methods": {"on_each_member's_sign": {"agree": 2, "disagree": 0}, "on_each_pair's_order": {"agree": 1, "disagree": 0}}, "HSE06 against r²SCAN": {"on_each_member's_sign": {"agree": 2, "disagree": 0}, "on_each_pair's_order": {"agree": 1, "disagree": 0}, "mean_difference": 31.5, "mean_absolute_difference_as_percent_of_the_mean_size": 1.6, "mean_absolute_difference_in_changes_between_members_as_percent_of_their_mean_size": 3.8}, "PBEsol against r²SCAN": {"on_each_member's_sign": {"agree": 2, "disagree": 0}, "on_each_pair's_order": {"agree": 1, "disagree": 0}, "mean_difference": -138.0, "mean_absolute_difference_as_percent_of_the_mean_size": 5.4, "mean_absolute_difference_in_changes_between_members_as_percent_of_their_mean_size": 7.1}, "RPBE against r²SCAN": {"on_each_member's_sign": {"agree": 2, "disagree": 0}, "on_each_pair's_order": {"agree": 1, "disagree": 0}, "mean_difference": -51.0, "mean_absolute_difference_as_percent_of_the_mean_size": 2.0, "mean_absolute_difference_in_changes_between_members_as_percent_of_their_mean_size": 3.4}}}]}